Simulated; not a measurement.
{"material": "Pm-3m Ti₃AlC(100) on P6₃/mmc AgAlO₂(10-10)", "family": "metals on semiconductors and insulators", "design": {"substrate": "AgAlO2", "film": "Ti3AlC", "fit": 1}, "method": "One abrupt interface between two stoichiometric slabs in vacuum, at 0 K, with the film strained to the substrate. Indices are on the axes of each space group's standard setting. Each crystal was relaxed beforehand in r²SCAN+rVV10 in VASP. The learned potential PET-MAD ranked its faces and endings, and with D3 chose the arrangement, and but for magnetic metals and some other magnets set the film's thinning and inner displacements and each slab's far face, which DFT holds as they are. r²SCAN+rVV10 in our DFT code (PAW, 480 eV, dipole correction) relaxed up to 6 Å on each side of the interface, and the same atoms of each slab alone, for up to three pairs of endings. The values are those of the pair with the highest work of separation less the cost of its two cuts, which is the potential's less what the bare slabs gain in DFT. Band edges are those of the unstrained bulk crystals in HSE06, plus any spin–orbit shift from r²SCAN in VASP, lined up by the atoms' potentials in each slab's middle, and followed to the interface along any field there.", "check_against_measurements": {"summary": "The barriers were compared with published measurements on 249 pairs, whatever face was measured and with a pair's two barriers related by its measured gap, and were 0.45 eV off for electrons and 0.53 for holes (root mean square), with the largest misses on wide gaps. Their differences between two substrates under one metal beat predicting none, though for electrons only narrowly without the gaps of over 5 eV, but those between two metals on one substrate didn't: they were 0.44 eV off against 0.38, though 70% of those measured at 0.2 eV or more had the right sign. The works were compared with those of 62 pairs, mostly from liquid drops on ceramics or glass and then raised by 28% (the median by which the solid metals' calculated surface energies exceed their liquids' measured surface tensions), and were 0.76 J/m² too high on average, most of all on nitrides, SiC and diamond, and their differences were worse than predicting none (1.04 against 0.54 J/m²). The dipole is unchecked. Where two metals' barriers were calculated to differ by 0.65 eV or more, the measured difference was typically a third of that, so a ranking of metals is the calculation's, and may not hold in real contacts. The 25 electron barriers that were calculated at 0.6 eV or less, with 1.5 eV or more for holes, were 0.5 eV too low on average. About a fifth of the library was added after this comparison: most of its magnets, ordered alloys and semimetals, every crystal of over 24 atoms, and those with Pr, Nd or a noble gas. Eleven electron barriers with those metals, seven of them Cr's, were then 0.77 eV off, or 0.43 without Cr on BN, which was 2.2 eV too low. Three more were stopped unfinished.", "properties": {"electron barrier": {"bar": "missed, with an error in a change of substrate of 0.63 eV, against a bar of 0.40 and 1.31 for predicting no change", "least_change_taken_as_resolved": "0.65 eV"}, "hole barrier": {"bar": "missed, with an error in a change of substrate of 0.80 eV, against a bar of 0.40 and 1.71 for predicting no change", "least_change_taken_as_resolved": "0.8 eV"}}, "failed": {"a barrier's change between two metals on one substrate": "an error of 0.44 eV, against a bar of 0.40 and 0.38 for predicting no change", "work of separation": "an error in a change of 1.04 J/m², against a bar of 0.45 and 0.54 for predicting no change"}}, "known_limit": "Against measurements of liquid metals on crystals with a gap, this method's works of separation did worse than predicting no change. They are those of ideal, clean faces, and can be many times the measured ones, above all on diamond, SiC and nitrides.", "warnings": ["Nothing tests how far the two crystals would react in time, or whether this interface could be grown. Other faces, endings or oxygen contents can give very different values."], "caution": "Some of these results are doubtful; see the notes after them.", "substrate": {"formula": "AgAlO2", "space_group": "P6_3/mmc", "lattice_lengths_A": [2.869, 2.869, 12.224], "face": "(10-10)", "cells_in_the_ending": 1, "outer_planes_before_relaxing": "AgO₂, Al₂ at 0.8 Å, AgO₂ at 1.7 Å, AgO₂ at 2.5 Å", "on_the_relaxed_bare_face": "each element's outermost atom lies at a depth of 0.0 Å for Ag, 0.2 Å for O and 1.0 Å for Al", "hse06_gap_eV": 2.88, "r2scan_rvv10_gap_without_spin_orbit_coupling_eV": 1.92, "spin_orbit_coupling_included": true, "bare_ionisation_energy_eV": 6.54, "bare_electron_affinity_eV": 3.66}, "film": {"formula": "Ti3AlC", "space_group": "Pm-3m", "lattice_lengths_A": [4.163, 4.163, 4.163], "face": "(100)", "cells_in_the_ending": 1, "outer_planes_before_relaxing": "TiAl, Ti₂C at 2.1 Å", "on_the_relaxed_bare_face": "each element's outermost atom lies at a depth of 0.0 Å for Ti, 0.1 Å for Al and 2.0 Å for C", "note": "The lattice lengths are the unstrained crystal's, and the bare levels the strained film's.", "bare_work_function_eV": 3.71}, "fit": "4 cells of Ti₃AlC(100) on 2 of AgAlO₂(10-10), with [011] along [1-210], in 70.1 Å² and 188 atoms; the film is strained by +3.8% and −2.5% in the plane and −0.2% along its normal", "values": {"electron_barrier_eV": 0.98, "hole_barrier_eV": 1.89, "work_of_separation_J_per_m2": 2.57, "shortest_distance_across_A": 1.9, "interface_dipole_eV": -0.93}, "standard_errors": {}, "definitions": {"electron_barrier_eV": "The substrate's conduction edge less the Fermi level.", "hole_barrier_eV": "The Fermi level less the substrate's valence edge.", "work_of_separation_J_per_m2": "The energy to part the interface into two relaxed slabs, with the film still strained.", "shortest_distance_across_A": "The shortest distance between an atom of the substrate and one of the film.", "interface_dipole_eV": "How far joining raises the film's levels against the substrate's, from where a common vacuum level puts them."}, "search": ["the learned potential PET-MAD, with D3's dispersion, relaxed 32 placings of 2 pairs of endings, and has a work of separation of 2.69 J/m² for this one", "AgAlO₂ ends, before relaxing and in one cell of its face, in AgO₂, Al₂ at 0.8 Å, AgO₂ at 1.7 Å, AgO₂ at 2.5 Å", "Ti₃AlC ends, before relaxing and in one cell of its face, in TiAl, Ti₂C at 2.1 Å"], "other_endings": ["in the same DFT with Ti₃AlC ending in Ti₂C, TiAl at 2.1 Å, which ranks 0.75 J/m² behind: electron barrier 0.26 eV, hole barrier 2.61 eV, dipole +0.48 eV and work of separation 1.82 J/m², with a bare work function of 4.41 eV for Ti₃AlC and Ti–O nearest across (its joined cell's furthest atom, of Ag, moved 1.53 Å; less sure, for charge in r²SCAN's own bands, a rearranged joined cell and the start of a reaction or of mixing)"], "bonding": "shortest distance across 1.90 Å (Ti–O, the film's atom first); contacts within 1.17 times their covalent radii and 0.7 Å of both atoms' shortest: Ti–O 5.7 per nm² at 1.90–2.23 Å, Al–O 2.9 per nm² at 1.91 Å, Al–Ag 2.9 per nm² at 2.66 Å, Ti–Ag 5.7 per nm² at 2.70–3.25 Å", "structure": {"cell_A": [[5.738, 0.0, 0.0], [0.0, 12.224, 0.0], [0.0, 0.0, 44.8]], "symbols": "Ag O O Al Al Ag O O Ag O O Al Al Ag O O Ag O O Al Al Ag O O Ag O O Al Al Ag O O Ag O O Al Al Ag O O Ag O O Al Al Ag O O Ag O O Al Al Ag O O Ag O O Al Al Ag O O Ag O O Al Al Ag O O Ag O O Al Al Ag O O Ag O O Al Al Ag O O Ag O O Al Al Ag O O Ag O O Al Al Ag O O Ag O O Al Al Ag O O Ag O O Al Al Ag O O Ag O O Al Al Ag O O Ti Ti C Ti Al Ti Ti C Ti Al Ti Ti C Ti Al Ti Ti C Ti Al Ti Ti C Ti Al Ti Ti C Ti Al Ti Ti C Ti Al Ti Ti C Ti Al Ti Ti C Ti Al Ti Ti C Ti Al Ti Ti C Ti Al Ti Ti C Ti Al", "substrate_atoms": 128, "positions_from_the_learned_potential_A": [[0.0, 3.05, 6.69], [5.74, 0.95, 6.87], [5.74, 5.16, 6.87], [1.43, 0.21, 7.7], [1.43, 5.9, 7.7], [2.87, 9.17, 8.41], [2.87, 11.29, 8.41], [2.87, 7.04, 8.41], [1.43, 3.05, 9.28], [1.43, 0.96, 9.39], [1.43, 5.15, 9.39], [5.74, 12.2, 10.16], [5.74, 6.13, 10.16], [1.44, 9.17, 10.94], [1.43, 11.25, 10.97], [1.43, 7.08, 10.97], [0.0, 3.06, 11.79], [0.0, 0.94, 11.81], [5.74, 5.17, 11.81], [1.43, 0.0, 12.64], [1.43, 6.11, 12.64], [2.87, 9.17, 13.46], [2.87, 11.27, 13.46], [2.87, 7.07, 13.46], [1.43, 3.06, 14.29], [1.43, 0.95, 14.29], [1.43, 5.16, 14.29], [0.0, 0.0, 15.12], [0.0, 6.11, 15.12], [1.43, 9.17, 15.95], [1.43, 11.27, 15.95], [1.43, 7.07, 15.95], [0.0, 3.06, 16.78], [0.0, 0.95, 16.78], [0.0, 5.16, 16.78], [1.43, 0.0, 17.6], [1.43, 6.11, 17.6], [2.87, 9.17, 18.43], [2.87, 11.27, 18.43], [2.87, 7.07, 18.43], [1.43, 3.06, 19.26], [1.43, 0.95, 19.26], [1.43, 5.16, 19.26], [0.0, 0.0, 20.09], [0.0, 6.11, 20.09], [1.44, 9.17, 20.97], [1.43, 11.26, 20.94], [1.44, 7.08, 20.95], [0.0, 3.06, 21.85], [0.0, 0.95, 21.72], [0.0, 5.16, 21.72], [1.43, 0.06, 22.54], [1.44, 6.06, 22.53], [2.87, 9.17, 23.53], [2.85, 11.34, 23.48], [2.89, 7.0, 23.48], [1.43, 3.2, 25.58], [1.43, 1.16, 24.12], [1.44, 4.95, 24.09], [5.73, 0.29, 24.91], [0.01, 5.83, 24.91], [5.73, 9.17, 26.31], [1.44, 12.18, 26.21], [1.44, 6.51, 25.94], [2.87, 3.05, 6.69], [2.87, 0.95, 6.87], [2.87, 5.16, 6.87], [4.3, 0.21, 7.7], [4.3, 5.9, 7.7], [0.0, 9.17, 8.41], [5.74, 11.29, 8.41], [5.74, 7.04, 8.41], [4.3, 3.05, 9.28], [4.3, 0.96, 9.39], [4.3, 5.15, 9.39], [2.87, 12.2, 10.16], [2.87, 6.13, 10.16], [4.3, 9.17, 10.94], [4.3, 11.25, 10.97], [4.3, 7.08, 10.97], [2.87, 3.06, 11.79], [2.87, 0.94, 11.81], [2.87, 5.17, 11.81], [4.3, 0.0, 12.64], [4.3, 6.11, 12.64], [5.74, 9.17, 13.46], [5.74, 11.27, 13.46], [5.74, 7.07, 13.46], [4.3, 3.06, 14.29], [4.3, 0.95, 14.29], [4.3, 5.16, 14.29], [2.87, 0.0, 15.12], [2.87, 6.11, 15.12], [4.3, 9.17, 15.95], [4.3, 11.27, 15.95], [4.3, 7.07, 15.95], [2.87, 3.06, 16.78], [2.87, 0.95, 16.78], [2.87, 5.16, 16.78], [4.3, 0.0, 17.6], [4.3, 6.11, 17.6], [5.74, 9.17, 18.43], [5.74, 11.27, 18.43], [5.74, 7.07, 18.43], [4.3, 3.06, 19.26], [4.3, 0.95, 19.26], [4.3, 5.16, 19.26], [2.87, 0.0, 20.09], [2.87, 6.11, 20.09], [4.31, 9.17, 20.97], [4.3, 11.26, 20.95], [4.3, 7.07, 20.94], [2.87, 3.06, 21.85], [2.87, 0.95, 21.72], [2.87, 5.16, 21.72], [4.3, 0.06, 22.53], [4.31, 6.05, 22.54], [0.0, 9.17, 23.53], [0.01, 11.34, 23.48], [5.73, 7.0, 23.48], [4.3, 2.92, 25.57], [4.3, 1.17, 24.08], [4.31, 4.96, 24.12], [2.88, 0.29, 24.91], [2.87, 5.83, 24.91], [2.87, 9.17, 26.3], [4.31, 11.84, 25.94], [4.31, 6.16, 26.22], [2.87, 9.16, 37.83], [2.87, 12.22, 37.83], [4.31, 10.69, 38.11], [4.3, 10.69, 35.92], [1.44, 10.7, 35.95], [2.87, 9.16, 33.86], [2.87, 12.22, 33.86], [4.3, 10.69, 33.87], [4.31, 10.64, 31.79], [1.44, 10.67, 31.77], [2.87, 9.16, 29.61], [2.88, 0.02, 29.75], [4.3, 10.69, 29.71], [4.3, 11.08, 27.69], [1.43, 10.93, 27.69], [2.87, 3.05, 37.83], [2.87, 6.11, 37.83], [4.31, 4.58, 38.11], [4.3, 4.58, 35.92], [1.44, 4.58, 35.95], [2.87, 3.05, 33.86], [2.87, 6.11, 33.86], [4.3, 4.58, 33.87], [4.31, 4.65, 31.83], [1.44, 4.61, 31.84], [2.87, 3.05, 29.91], [2.87, 6.09, 29.75], [4.3, 4.56, 29.78], [4.31, 4.65, 27.73], [1.43, 4.38, 27.92], [0.0, 12.22, 37.83], [0.0, 3.05, 37.83], [1.44, 1.52, 38.11], [1.44, 1.52, 35.92], [4.3, 1.53, 35.95], [0.0, 12.22, 33.86], [0.0, 3.05, 33.86], [1.43, 1.52, 33.87], [1.44, 1.45, 31.83], [4.3, 1.5, 31.84], [5.74, 0.01, 29.76], [5.74, 3.05, 29.91], [1.43, 1.54, 29.78], [1.43, 1.46, 27.73], [4.3, 1.73, 27.92], [0.0, 6.11, 37.83], [0.0, 9.16, 37.83], [1.44, 7.64, 38.11], [1.44, 7.64, 35.92], [4.3, 7.64, 35.95], [0.0, 6.11, 33.86], [0.0, 9.17, 33.86], [1.43, 7.64, 33.87], [1.44, 7.69, 31.79], [4.31, 7.67, 31.77], [0.01, 6.09, 29.76], [0.0, 9.17, 29.61], [1.43, 7.64, 29.71], [1.43, 7.25, 27.69], [4.3, 7.4, 27.69]], "relaxed_positions_A": [[0.0, 3.05, 6.69], [5.74, 0.95, 6.87], [5.74, 5.16, 6.87], [1.43, 0.21, 7.7], [1.43, 5.9, 7.7], [2.87, 9.17, 8.41], [2.87, 11.29, 8.41], [2.87, 7.04, 8.41], [1.43, 3.05, 9.28], [1.43, 0.96, 9.39], [1.43, 5.15, 9.39], [5.74, 12.2, 10.16], [5.74, 6.13, 10.16], [1.44, 9.17, 10.94], [1.43, 11.25, 10.97], [1.43, 7.08, 10.97], [0.0, 3.06, 11.79], [0.0, 0.94, 11.81], [5.74, 5.17, 11.81], [1.43, 0.0, 12.64], [1.43, 6.11, 12.64], [2.87, 9.17, 13.46], [2.87, 11.27, 13.46], [2.87, 7.07, 13.46], [1.43, 3.06, 14.29], [1.43, 0.95, 14.29], [1.43, 5.16, 14.29], [0.0, 0.0, 15.12], [0.0, 6.11, 15.12], [1.43, 9.17, 15.95], [1.43, 11.27, 15.95], [1.43, 7.07, 15.95], [0.0, 3.06, 16.78], [0.0, 0.95, 16.78], [0.0, 5.16, 16.78], [1.43, 0.0, 17.6], [1.43, 6.11, 17.6], [2.87, 9.17, 18.43], [2.87, 11.27, 18.43], [2.87, 7.07, 18.43], [1.43, 3.06, 19.26], [1.43, 0.95, 19.26], [1.43, 5.16, 19.26], [0.0, 0.0, 20.09], [0.0, 6.11, 20.09], [1.43, 9.17, 20.98], [1.43, 11.26, 20.94], [1.43, 7.08, 20.94], [0.0, 3.06, 21.86], [-0.0, 0.96, 21.72], [0.0, 5.16, 21.72], [1.43, 0.06, 22.54], [1.43, 6.06, 22.54], [2.87, 9.17, 23.57], [2.86, 11.34, 23.46], [2.88, 7.0, 23.46], [1.43, 3.19, 25.58], [1.43, 1.15, 24.12], [1.43, 4.96, 24.1], [5.74, 0.27, 24.9], [0.0, 5.85, 24.9], [5.74, 9.17, 26.32], [1.43, 12.15, 26.19], [1.44, 6.55, 25.92], [2.87, 3.05, 6.69], [2.87, 0.95, 6.87], [2.87, 5.16, 6.87], [4.3, 0.21, 7.7], [4.3, 5.9, 7.7], [0.0, 9.17, 8.41], [5.74, 11.29, 8.41], [5.74, 7.04, 8.41], [4.3, 3.05, 9.28], [4.3, 0.96, 9.39], [4.3, 5.15, 9.39], [2.87, 12.2, 10.16], [2.87, 6.13, 10.16], [4.3, 9.17, 10.94], [4.3, 11.25, 10.97], [4.3, 7.08, 10.97], [2.87, 3.06, 11.79], [2.87, 0.94, 11.81], [2.87, 5.17, 11.81], [4.3, 0.0, 12.64], [4.3, 6.11, 12.64], [5.74, 9.17, 13.46], [5.74, 11.27, 13.46], [5.74, 7.07, 13.46], [4.3, 3.06, 14.29], [4.3, 0.95, 14.29], [4.3, 5.16, 14.29], [2.87, 0.0, 15.12], [2.87, 6.11, 15.12], [4.3, 9.17, 15.95], [4.3, 11.27, 15.95], [4.3, 7.07, 15.95], [2.87, 3.06, 16.78], [2.87, 0.95, 16.78], [2.87, 5.16, 16.78], [4.3, 0.0, 17.6], [4.3, 6.11, 17.6], [5.74, 9.17, 18.43], [5.74, 11.27, 18.43], [5.74, 7.07, 18.43], [4.3, 3.06, 19.26], [4.3, 0.95, 19.26], [4.3, 5.16, 19.26], [2.87, 0.0, 20.09], [2.87, 6.11, 20.09], [4.3, 9.17, 20.98], [4.3, 11.26, 20.94], [4.3, 7.07, 20.94], [2.87, 3.06, 21.86], [2.87, 0.96, 21.72], [2.87, 5.16, 21.72], [4.3, 0.06, 22.54], [4.3, 6.05, 22.54], [0.0, 9.17, 23.57], [0.01, 11.34, 23.46], [5.73, 7.0, 23.46], [4.3, 2.93, 25.58], [4.3, 1.16, 24.1], [4.3, 4.96, 24.12], [2.87, 0.27, 24.9], [2.87, 5.85, 24.9], [2.87, 9.17, 26.32], [4.3, 11.79, 25.92], [4.3, 6.19, 26.2], [2.87, 9.17, 37.89], [2.87, 12.22, 37.89], [4.31, 10.69, 38.17], [4.3, 10.69, 35.98], [1.43, 10.7, 36.0], [2.87, 9.16, 33.92], [2.87, 12.22, 33.92], [4.3, 10.69, 33.93], [4.3, 10.64, 31.83], [1.44, 10.67, 31.83], [2.87, 9.17, 29.57], [2.87, 0.01, 29.77], [4.3, 10.69, 29.75], [4.3, 11.08, 27.68], [1.43, 11.0, 27.72], [2.87, 3.05, 37.89], [2.87, 6.11, 37.89], [4.31, 4.58, 38.17], [4.3, 4.58, 35.98], [1.43, 4.59, 36.0], [2.87, 3.05, 33.92], [2.87, 6.11, 33.92], [4.3, 4.58, 33.93], [4.3, 4.65, 31.87], [1.44, 4.61, 31.89], [2.87, 3.05, 29.92], [2.87, 6.1, 29.77], [4.3, 4.57, 29.8], [4.3, 4.57, 27.72], [1.44, 4.4, 27.95], [0.0, 12.22, 37.89], [0.0, 3.05, 37.89], [1.44, 1.53, 38.17], [1.43, 1.53, 35.98], [4.3, 1.53, 36.0], [0.0, 12.22, 33.92], [0.0, 3.06, 33.92], [1.43, 1.53, 33.93], [1.44, 1.46, 31.87], [4.3, 1.5, 31.89], [5.74, 0.01, 29.77], [5.74, 3.05, 29.92], [1.43, 1.54, 29.8], [1.43, 1.54, 27.72], [4.3, 1.71, 27.94], [0.0, 6.11, 37.89], [0.0, 9.16, 37.89], [1.44, 7.64, 38.17], [1.43, 7.64, 35.98], [4.3, 7.64, 36.0], [0.0, 6.11, 33.92], [0.0, 9.17, 33.92], [1.43, 7.64, 33.93], [1.44, 7.7, 31.83], [4.3, 7.66, 31.83], [0.0, 6.1, 29.77], [0.0, 9.17, 29.57], [1.43, 7.64, 29.75], [1.43, 7.25, 27.68], [4.3, 7.34, 27.72]], "largest_force_eV_per_A": 0.05}, "notes_on_the_results": {"warnings": ["The joined cell has rearranged, moving an atom of Ag in AgAlO₂ by 1.5 Å, and another search could end elsewhere.", "The crystals have begun to react or mix, and the values include that. These atoms have lost at least half of their shortest bonds to their own crystal, and are bonded to the other: 2 Ag of AgAlO₂ (from O to Al)."]}, "run_times": ["structure search with the learned potential PET-MAD and D3 (188 atoms): 526 s on 16 vCPUs (AMD EPYC).", "r²SCAN+rVV10 potentials and edges of a bulk crystal in our DFT code (8 atoms): 3 s on 16 vCPUs (AMD EPYC).", "HSE06 band edges of a bulk crystal in our DFT code (8 atoms): 8 s on 16 vCPUs (AMD EPYC).", "r²SCAN+rVV10 relaxation of a slab in our DFT code, 5 runs (60 to 188 atoms): 69 to 789 s each on 16 vCPUs (AMD EPYC, Intel Xeon).", "r²SCAN+rVV10 single point of a slab in our DFT code, 2 runs (188 atoms): 352 to 389 s each on 60 vCPUs (Intel Xeon).", "r²SCAN+rVV10 single point of a slab in our DFT code, 3 runs (60 to 128 atoms): 74 to 167 s each on 16 vCPUs (AMD EPYC)."]}